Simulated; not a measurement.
{"series": "Thermal ALD from Ru(chd)(CO)3 and H2O", "what_changes": "the film or its face", "about": "These values are gathered from the members' own records, and the series may have further members that aren't given here. A pair of members is compared in the methods that have both. The methods disagree on it if two put it in opposite orders, each by more than any stated margin, and it's otherwise too close to tell if one is within that margin. Signs are counted likewise. A percentage is null where the mean size is within the margin. Agreement between methods doesn't show that they're right.", "quantities": [{"quantity": "the lowest temperature at which the film grows, limited or not, in K", "methods_and_checks": ["Our own mean-field simulations of thermal ALD on one face of the film, every 25 °C from 50 to 650 °C, with rate constants from plane-wave DFT: rev-vdW-DF2's structures and vibrations, and each functional's single points. Doses are 10 Pa of the precursor for 2 s and 100 Pa of each co-reactant for 10 s. optB88-vdW is close kin to rev-vdW-DF2, and RPBE has no dispersion, which can give a molecule a false barrier to landing. The model has only the film's own surface and buries free carbon only where a quantity says so, so it can miss the decomposition that ends a real window. It assumes that by-products never return, so that an uphill cycle can run, that a dose of Si or B limits itself, and that just one layer of a compound film can react in a cycle, and mixes freely. It also assumes that H and a co-reactant's own species don't crowd the precursor's, though in DFT's layers they do. Many windows rest on that, so a note gives rev-vdW-DF2's value with shared crowding where it differs. Each cycle has its own list of steps, whose choice can change a carbon-bearing precursor's growth hundreds of times, and decide whether there is any. A full layer can jam, since a step's products need their whole size in it, which can give a false lack of growth. Growth can be very sensitive to those sizes: making one residue 7% smaller cut one cycle's a hundredfold, and giving fragments that differ only in H their own sizes, in place of one, moved some onsets by over 200 K, in several functionals alike. Growth counts as the film's where it's near its composition, the precursor doesn't go on depositing with its residues, and no one foreign solid stays favoured, with over one atom a nm² of its foreign elements on the face, through all the doses (in unlimited growth, the precursor's) of the last cycle, or of most of the last ones where they swing. One usually is after some dose, so a real film may be impure. Growth doesn't count as self-limited where a longer dose of the precursor, or of a co-reactant with Al or Zn, was found to raise the deposit steeply, to several layers. All four functionals put every checked deposition from a halide, a carbonyl or RuO4 too far uphill, by about half of its enthalpy's mean size, so a lack of growth, or etching, may be false even where they agree. This model missed our pass mark against published processes (70% of each outcome right, and temperatures within 50 K, better than guessing their median and 75% in order). So did an earlier version, whose cases guided its changes. It ran at its own doses, on flat faces, and is fitted to no case, but wasn't built blind to any. Growth counted, self-limited or not, at any temperature that the paper tried, unless one foreign solid stayed favoured. The figures are rev-vdW-DF2's. Its new cases are too few for a pass. Of 6 processes that grew the metal, it grew it in 3, but all of those are just old cases with one more dose. In 6 that grew an oxide or a nitride, it grew no metal, but nothing else either. For 7 precursors, its temperatures of decomposition were a mean 219 K from the published ones (42% of the absolute temperature; +162 K with its sign), or 120 K (23%; +40 K) if their carbon can become graphite, against 85 K for guessing their median. Many of the published ones are only upper bounds, and one is disputed. On the old cases, which are no test of the changes, it grew the metal in 19 of the 24 that did (RPBE in 4, and rev-vdW-DF2 in 2 if every adsorbate crowds every other), and wrongly in 3 of the 11 that didn't. It was off by 78 K (16%; +58 K) in 18 lowest reported temperatures of growth, against 47 K for guessing, and by 267 K (50%; +255 K) in 8 of decomposition, or 126 K (24%; +37 K) with graphite, against 86 K. Temperatures outside 50 to 650 °C count as those ends, and without graphite 9 of the 15 precursors didn't decompose below 650 °C. Most of the processes that grew the metal burn the ligands of Ru, Rh or Ir, and none confirms the model's growth from a chloride, or of a silicide or an aluminide. The model also missed our pass mark on published processes for Co, Cu, Ni, Pt, W and four nitrides, with no silicide or aluminide among them. They were listed beforehand, but the model was then changed after runs on closely related cycles, and a few weren't calculated. In rev-vdW-DF2 it grew the metal in 13 of 15 that did (7 if every adsorbate crowds every other, and 4 in RPBE), though two of those were only a Cu precursor's own decomposition. The count stayed at 13 until more of nitrogen's steps were added, which made it 14, but that came after these results had been seen, so the gain is no test. It grew the metal in just 2 of 12 more that had been set aside as poorer tests. It grew a conducting nitride in 2 of 10 that did, and only from 450 °C. Of 28 that gave an oxide, another nitride or nothing, it wrongly grew the conductor in 11 (4 with that crowding), and nothing in 14. With O₂ or O₃ as the only co-reactant, all 12 processes of Co, Cu, Ni and W really gave oxides, but it gave the metal in 7. It was off by a mean 122 K (23% of the absolute temperature; +89 K with its sign) in 11 lowest reported temperatures of growth, most of all on the nitrides, against 79 K for guessing their median. In 11 temperatures of decomposition, many only bounds and none on Cu or Ni, it was off by 264 K (51%; +264 K), or 135 K (26%; +84 K) with graphite, against 66 K. Those figures count as 650 °C the 2 that didn't grow below that, and the 7 that didn't decompose (1 with graphite)."], "members": [{"member": "Ru(0001)", "note": "None up to 923 K in rev-vdW-DF2. How much of it would form wasn't calculated. The precursor's carbon has no sink in the model's main runs, so any that stays shuts the face, and limits the growth by assumption. A lack of deposition by the precursor alone, or a window's upper end, is therefore no sign that it's stable. In the other limit, if its carbon can also become graphite with no barrier, which may be too easy, the precursor alone first goes on depositing at 100 °C in rev-vdW-DF2. Only bare C atoms and chains become graphite, so any other fragments can jam the face, and delay that by over 100 K.", "optB88-vdW": 348.0}, {"member": "Ru(10-11)", "note": "Perhaps lower in rev-vdW-DF2, optB88-vdW and RPBE. With shared crowding, 348 K. As the precursor lands, a ligand already lets go of much of its hold on the metal, so its binding includes that, and its first barriers aren't those of the whole molecule. Whether a search finds such a form is partly chance, and can make similar precursors' binding differ by over 2 eV. The precursor's carbon has no sink in the model's main runs, so any that stays shuts the face, and limits the growth by assumption. A lack of deposition by the precursor alone, or a window's upper end, is therefore no sign that it's stable. In the other limit, if its carbon can also become graphite with no barrier, which may be too easy, the precursor alone first goes on depositing at 75 °C in rev-vdW-DF2. Only bare C atoms and chains become graphite, so any other fragments can jam the face, and delay that by over 100 K.", "r²SCAN+rVV10": 348.0}, {"member": "Ru(10-15)", "note": "Perhaps lower in RPBE. With shared crowding, none. How much of it would form wasn't calculated. In the model all sites are alike, and each fragment and top has the best place that was found, so on this face every site can act as the step's edge, and the terraces have no paths of their own. As the precursor lands, a ligand already lets go of much of its hold on the metal, so its binding includes that, and its first barriers aren't those of the whole molecule. Whether a search finds such a form is partly chance, and can make similar precursors' binding differ by over 2 eV. The precursor's carbon has no sink in the model's main runs, so any that stays shuts the face, and limits the growth by assumption. A lack of deposition by the precursor alone, or a window's upper end, is therefore no sign that it's stable. In the other limit, if its carbon can also become graphite with no barrier, which may be too easy, the precursor alone first goes on depositing at 50 °C in rev-vdW-DF2. Only bare C atoms and chains become graphite, so any other fragments can jam the face, and delay that by over 100 K. ", "rev-vdW-DF2": 423.0}]}, {"quantity": "the lowest temperature at which the precursor by itself goes on depositing its metal, or a carbide, nitride, oxide or phosphide of it, in K", "methods_and_checks": ["Our own mean-field simulations of thermal ALD on one face of the film, every 25 °C from 50 to 650 °C, with rate constants from plane-wave DFT: rev-vdW-DF2's structures and vibrations, and each functional's single points. Doses are 10 Pa of the precursor for 2 s and 100 Pa of each co-reactant for 10 s. optB88-vdW is close kin to rev-vdW-DF2, and RPBE has no dispersion, which can give a molecule a false barrier to landing. The model has only the film's own surface and buries free carbon only where a quantity says so, so it can miss the decomposition that ends a real window. It assumes that by-products never return, so that an uphill cycle can run, that a dose of Si or B limits itself, and that just one layer of a compound film can react in a cycle, and mixes freely. It also assumes that H and a co-reactant's own species don't crowd the precursor's, though in DFT's layers they do. Many windows rest on that, so a note gives rev-vdW-DF2's value with shared crowding where it differs. Each cycle has its own list of steps, whose choice can change a carbon-bearing precursor's growth hundreds of times, and decide whether there is any. A full layer can jam, since a step's products need their whole size in it, which can give a false lack of growth. Growth can be very sensitive to those sizes: making one residue 7% smaller cut one cycle's a hundredfold, and giving fragments that differ only in H their own sizes, in place of one, moved some onsets by over 200 K, in several functionals alike. Growth counts as the film's where it's near its composition, the precursor doesn't go on depositing with its residues, and no one foreign solid stays favoured, with over one atom a nm² of its foreign elements on the face, through all the doses (in unlimited growth, the precursor's) of the last cycle, or of most of the last ones where they swing. One usually is after some dose, so a real film may be impure. Growth doesn't count as self-limited where a longer dose of the precursor, or of a co-reactant with Al or Zn, was found to raise the deposit steeply, to several layers. All four functionals put every checked deposition from a halide, a carbonyl or RuO4 too far uphill, by about half of its enthalpy's mean size, so a lack of growth, or etching, may be false even where they agree. This model missed our pass mark against published processes (70% of each outcome right, and temperatures within 50 K, better than guessing their median and 75% in order). So did an earlier version, whose cases guided its changes. It ran at its own doses, on flat faces, and is fitted to no case, but wasn't built blind to any. Growth counted, self-limited or not, at any temperature that the paper tried, unless one foreign solid stayed favoured. The figures are rev-vdW-DF2's. Its new cases are too few for a pass. Of 6 processes that grew the metal, it grew it in 3, but all of those are just old cases with one more dose. In 6 that grew an oxide or a nitride, it grew no metal, but nothing else either. For 7 precursors, its temperatures of decomposition were a mean 219 K from the published ones (42% of the absolute temperature; +162 K with its sign), or 120 K (23%; +40 K) if their carbon can become graphite, against 85 K for guessing their median. Many of the published ones are only upper bounds, and one is disputed. On the old cases, which are no test of the changes, it grew the metal in 19 of the 24 that did (RPBE in 4, and rev-vdW-DF2 in 2 if every adsorbate crowds every other), and wrongly in 3 of the 11 that didn't. It was off by 78 K (16%; +58 K) in 18 lowest reported temperatures of growth, against 47 K for guessing, and by 267 K (50%; +255 K) in 8 of decomposition, or 126 K (24%; +37 K) with graphite, against 86 K. Temperatures outside 50 to 650 °C count as those ends, and without graphite 9 of the 15 precursors didn't decompose below 650 °C. Most of the processes that grew the metal burn the ligands of Ru, Rh or Ir, and none confirms the model's growth from a chloride, or of a silicide or an aluminide. The model also missed our pass mark on published processes for Co, Cu, Ni, Pt, W and four nitrides, with no silicide or aluminide among them. They were listed beforehand, but the model was then changed after runs on closely related cycles, and a few weren't calculated. In rev-vdW-DF2 it grew the metal in 13 of 15 that did (7 if every adsorbate crowds every other, and 4 in RPBE), though two of those were only a Cu precursor's own decomposition. The count stayed at 13 until more of nitrogen's steps were added, which made it 14, but that came after these results had been seen, so the gain is no test. It grew the metal in just 2 of 12 more that had been set aside as poorer tests. It grew a conducting nitride in 2 of 10 that did, and only from 450 °C. Of 28 that gave an oxide, another nitride or nothing, it wrongly grew the conductor in 11 (4 with that crowding), and nothing in 14. With O₂ or O₃ as the only co-reactant, all 12 processes of Co, Cu, Ni and W really gave oxides, but it gave the metal in 7. It was off by a mean 122 K (23% of the absolute temperature; +89 K with its sign) in 11 lowest reported temperatures of growth, most of all on the nitrides, against 79 K for guessing their median. In 11 temperatures of decomposition, many only bounds and none on Cu or Ni, it was off by 264 K (51%; +264 K), or 135 K (26%; +84 K) with graphite, against 66 K. Those figures count as 650 °C the 2 that didn't grow below that, and the 7 that didn't decompose (1 with graphite)."], "members": [{"member": "Ru(0001)", "note": "The precursor's carbon has no sink in the model's main runs, so any that stays shuts the face, and limits the growth by assumption. A lack of deposition by the precursor alone, or a window's upper end, is therefore no sign that it's stable. In the other limit, if its carbon can also become graphite with no barrier, which may be too easy, the precursor alone first goes on depositing at 100 °C in rev-vdW-DF2. Only bare C atoms and chains become graphite, so any other fragments can jam the face, and delay that by over 100 K.", "optB88-vdW": 348.0}, {"member": "Ru(10-11)", "note": "Perhaps lower in RPBE. As the precursor lands, a ligand already lets go of much of its hold on the metal, so its binding includes that, and its first barriers aren't those of the whole molecule. Whether a search finds such a form is partly chance, and can make similar precursors' binding differ by over 2 eV. The precursor's carbon has no sink in the model's main runs, so any that stays shuts the face, and limits the growth by assumption. A lack of deposition by the precursor alone, or a window's upper end, is therefore no sign that it's stable. In the other limit, if its carbon can also become graphite with no barrier, which may be too easy, the precursor alone first goes on depositing at 75 °C in rev-vdW-DF2. Only bare C atoms and chains become graphite, so any other fragments can jam the face, and delay that by over 100 K.", "rev-vdW-DF2": 348.0, "optB88-vdW": 348.0}, {"member": "Ru(10-15)", "note": "Perhaps lower in rev-vdW-DF2, optB88-vdW and RPBE. In the model all sites are alike, and each fragment and top has the best place that was found, so on this face every site can act as the step's edge, and the terraces have no paths of their own. As the precursor lands, a ligand already lets go of much of its hold on the metal, so its binding includes that, and its first barriers aren't those of the whole molecule. Whether a search finds such a form is partly chance, and can make similar precursors' binding differ by over 2 eV. The precursor's carbon has no sink in the model's main runs, so any that stays shuts the face, and limits the growth by assumption. A lack of deposition by the precursor alone, or a window's upper end, is therefore no sign that it's stable. In the other limit, if its carbon can also become graphite with no barrier, which may be too easy, the precursor alone first goes on depositing at 50 °C in rev-vdW-DF2. Only bare C atoms and chains become graphite, so any other fragments can jam the face, and delay that by over 100 K.", "r²SCAN+rVV10": 348.0}]}, {"quantity": "the lowest temperature at which one dose of the precursor by itself leaves a C atom a nm² in broken ligands, in K", "methods_and_checks": ["Our own mean-field simulations of thermal ALD on one face of the film, every 25 °C from 50 to 650 °C, with rate constants from plane-wave DFT: rev-vdW-DF2's structures and vibrations, and each functional's single points. Doses are 10 Pa of the precursor for 2 s and 100 Pa of each co-reactant for 10 s. optB88-vdW is close kin to rev-vdW-DF2, and RPBE has no dispersion, which can give a molecule a false barrier to landing. The model has only the film's own surface and buries free carbon only where a quantity says so, so it can miss the decomposition that ends a real window. It assumes that by-products never return, so that an uphill cycle can run, that a dose of Si or B limits itself, and that just one layer of a compound film can react in a cycle, and mixes freely. It also assumes that H and a co-reactant's own species don't crowd the precursor's, though in DFT's layers they do. Many windows rest on that, so a note gives rev-vdW-DF2's value with shared crowding where it differs. Each cycle has its own list of steps, whose choice can change a carbon-bearing precursor's growth hundreds of times, and decide whether there is any. A full layer can jam, since a step's products need their whole size in it, which can give a false lack of growth. Growth can be very sensitive to those sizes: making one residue 7% smaller cut one cycle's a hundredfold, and giving fragments that differ only in H their own sizes, in place of one, moved some onsets by over 200 K, in several functionals alike. Growth counts as the film's where it's near its composition, the precursor doesn't go on depositing with its residues, and no one foreign solid stays favoured, with over one atom a nm² of its foreign elements on the face, through all the doses (in unlimited growth, the precursor's) of the last cycle, or of most of the last ones where they swing. One usually is after some dose, so a real film may be impure. Growth doesn't count as self-limited where a longer dose of the precursor, or of a co-reactant with Al or Zn, was found to raise the deposit steeply, to several layers. All four functionals put every checked deposition from a halide, a carbonyl or RuO4 too far uphill, by about half of its enthalpy's mean size, so a lack of growth, or etching, may be false even where they agree. This model missed our pass mark against published processes (70% of each outcome right, and temperatures within 50 K, better than guessing their median and 75% in order). So did an earlier version, whose cases guided its changes. It ran at its own doses, on flat faces, and is fitted to no case, but wasn't built blind to any. Growth counted, self-limited or not, at any temperature that the paper tried, unless one foreign solid stayed favoured. The figures are rev-vdW-DF2's. Its new cases are too few for a pass. Of 6 processes that grew the metal, it grew it in 3, but all of those are just old cases with one more dose. In 6 that grew an oxide or a nitride, it grew no metal, but nothing else either. For 7 precursors, its temperatures of decomposition were a mean 219 K from the published ones (42% of the absolute temperature; +162 K with its sign), or 120 K (23%; +40 K) if their carbon can become graphite, against 85 K for guessing their median. Many of the published ones are only upper bounds, and one is disputed. On the old cases, which are no test of the changes, it grew the metal in 19 of the 24 that did (RPBE in 4, and rev-vdW-DF2 in 2 if every adsorbate crowds every other), and wrongly in 3 of the 11 that didn't. It was off by 78 K (16%; +58 K) in 18 lowest reported temperatures of growth, against 47 K for guessing, and by 267 K (50%; +255 K) in 8 of decomposition, or 126 K (24%; +37 K) with graphite, against 86 K. Temperatures outside 50 to 650 °C count as those ends, and without graphite 9 of the 15 precursors didn't decompose below 650 °C. Most of the processes that grew the metal burn the ligands of Ru, Rh or Ir, and none confirms the model's growth from a chloride, or of a silicide or an aluminide. The model also missed our pass mark on published processes for Co, Cu, Ni, Pt, W and four nitrides, with no silicide or aluminide among them. They were listed beforehand, but the model was then changed after runs on closely related cycles, and a few weren't calculated. In rev-vdW-DF2 it grew the metal in 13 of 15 that did (7 if every adsorbate crowds every other, and 4 in RPBE), though two of those were only a Cu precursor's own decomposition. The count stayed at 13 until more of nitrogen's steps were added, which made it 14, but that came after these results had been seen, so the gain is no test. It grew the metal in just 2 of 12 more that had been set aside as poorer tests. It grew a conducting nitride in 2 of 10 that did, and only from 450 °C. Of 28 that gave an oxide, another nitride or nothing, it wrongly grew the conductor in 11 (4 with that crowding), and nothing in 14. With O₂ or O₃ as the only co-reactant, all 12 processes of Co, Cu, Ni and W really gave oxides, but it gave the metal in 7. It was off by a mean 122 K (23% of the absolute temperature; +89 K with its sign) in 11 lowest reported temperatures of growth, most of all on the nitrides, against 79 K for guessing their median. In 11 temperatures of decomposition, many only bounds and none on Cu or Ni, it was off by 264 K (51%; +264 K), or 135 K (26%; +84 K) with graphite, against 66 K. Those figures count as 650 °C the 2 that didn't grow below that, and the 7 that didn't decompose (1 with graphite)."], "members": [{"member": "Ru(0001)", "note": "With shared crowding, 623 K. The precursor's carbon has no sink in the model's main runs, so any that stays shuts the face, and limits the growth by assumption. A lack of deposition by the precursor alone, or a window's upper end, is therefore no sign that it's stable. In the other limit, if its carbon can also become graphite with no barrier, which may be too easy, the precursor alone first goes on depositing at 100 °C in rev-vdW-DF2. Only bare C atoms and chains become graphite, so any other fragments can jam the face, and delay that by over 100 K.", "rev-vdW-DF2": 598.0, "r²SCAN+rVV10": 623.0, "optB88-vdW": 573.0}, {"member": "Ru(10-11)", "note": "As the precursor lands, a ligand already lets go of much of its hold on the metal, so its binding includes that, and its first barriers aren't those of the whole molecule. Whether a search finds such a form is partly chance, and can make similar precursors' binding differ by over 2 eV. The precursor's carbon has no sink in the model's main runs, so any that stays shuts the face, and limits the growth by assumption. A lack of deposition by the precursor alone, or a window's upper end, is therefore no sign that it's stable. In the other limit, if its carbon can also become graphite with no barrier, which may be too easy, the precursor alone first goes on depositing at 75 °C in rev-vdW-DF2. Only bare C atoms and chains become graphite, so any other fragments can jam the face, and delay that by over 100 K.", "rev-vdW-DF2": 598.0, "r²SCAN+rVV10": 623.0, "optB88-vdW": 623.0, "RPBE": 548.0}, {"member": "Ru(10-15)", "note": "In the model all sites are alike, and each fragment and top has the best place that was found, so on this face every site can act as the step's edge, and the terraces have no paths of their own. As the precursor lands, a ligand already lets go of much of its hold on the metal, so its binding includes that, and its first barriers aren't those of the whole molecule. Whether a search finds such a form is partly chance, and can make similar precursors' binding differ by over 2 eV. The precursor's carbon has no sink in the model's main runs, so any that stays shuts the face, and limits the growth by assumption. A lack of deposition by the precursor alone, or a window's upper end, is therefore no sign that it's stable. In the other limit, if its carbon can also become graphite with no barrier, which may be too easy, the precursor alone first goes on depositing at 50 °C in rev-vdW-DF2. Only bare C atoms and chains become graphite, so any other fragments can jam the face, and delay that by over 100 K.", "rev-vdW-DF2": 348.0}]}, {"quantity": "the lowest temperature at which the precursor by itself goes on depositing if its carbon can also become graphite with no barrier, in K", "methods_and_checks": ["Our own mean-field simulations of thermal ALD on one face of the film, every 25 °C from 50 to 650 °C, with rate constants from plane-wave DFT: rev-vdW-DF2's structures and vibrations, and each functional's single points. Doses are 10 Pa of the precursor for 2 s and 100 Pa of each co-reactant for 10 s. optB88-vdW is close kin to rev-vdW-DF2, and RPBE has no dispersion, which can give a molecule a false barrier to landing. The model has only the film's own surface and buries free carbon only where a quantity says so, so it can miss the decomposition that ends a real window. It assumes that by-products never return, so that an uphill cycle can run, that a dose of Si or B limits itself, and that just one layer of a compound film can react in a cycle, and mixes freely. It also assumes that H and a co-reactant's own species don't crowd the precursor's, though in DFT's layers they do. Many windows rest on that, so a note gives rev-vdW-DF2's value with shared crowding where it differs. Each cycle has its own list of steps, whose choice can change a carbon-bearing precursor's growth hundreds of times, and decide whether there is any. A full layer can jam, since a step's products need their whole size in it, which can give a false lack of growth. Growth can be very sensitive to those sizes: making one residue 7% smaller cut one cycle's a hundredfold, and giving fragments that differ only in H their own sizes, in place of one, moved some onsets by over 200 K, in several functionals alike. Growth counts as the film's where it's near its composition, the precursor doesn't go on depositing with its residues, and no one foreign solid stays favoured, with over one atom a nm² of its foreign elements on the face, through all the doses (in unlimited growth, the precursor's) of the last cycle, or of most of the last ones where they swing. One usually is after some dose, so a real film may be impure. Growth doesn't count as self-limited where a longer dose of the precursor, or of a co-reactant with Al or Zn, was found to raise the deposit steeply, to several layers. All four functionals put every checked deposition from a halide, a carbonyl or RuO4 too far uphill, by about half of its enthalpy's mean size, so a lack of growth, or etching, may be false even where they agree. This model missed our pass mark against published processes (70% of each outcome right, and temperatures within 50 K, better than guessing their median and 75% in order). So did an earlier version, whose cases guided its changes. It ran at its own doses, on flat faces, and is fitted to no case, but wasn't built blind to any. Growth counted, self-limited or not, at any temperature that the paper tried, unless one foreign solid stayed favoured. The figures are rev-vdW-DF2's. Its new cases are too few for a pass. Of 6 processes that grew the metal, it grew it in 3, but all of those are just old cases with one more dose. In 6 that grew an oxide or a nitride, it grew no metal, but nothing else either. For 7 precursors, its temperatures of decomposition were a mean 219 K from the published ones (42% of the absolute temperature; +162 K with its sign), or 120 K (23%; +40 K) if their carbon can become graphite, against 85 K for guessing their median. Many of the published ones are only upper bounds, and one is disputed. On the old cases, which are no test of the changes, it grew the metal in 19 of the 24 that did (RPBE in 4, and rev-vdW-DF2 in 2 if every adsorbate crowds every other), and wrongly in 3 of the 11 that didn't. It was off by 78 K (16%; +58 K) in 18 lowest reported temperatures of growth, against 47 K for guessing, and by 267 K (50%; +255 K) in 8 of decomposition, or 126 K (24%; +37 K) with graphite, against 86 K. Temperatures outside 50 to 650 °C count as those ends, and without graphite 9 of the 15 precursors didn't decompose below 650 °C. Most of the processes that grew the metal burn the ligands of Ru, Rh or Ir, and none confirms the model's growth from a chloride, or of a silicide or an aluminide. The model also missed our pass mark on published processes for Co, Cu, Ni, Pt, W and four nitrides, with no silicide or aluminide among them. They were listed beforehand, but the model was then changed after runs on closely related cycles, and a few weren't calculated. In rev-vdW-DF2 it grew the metal in 13 of 15 that did (7 if every adsorbate crowds every other, and 4 in RPBE), though two of those were only a Cu precursor's own decomposition. The count stayed at 13 until more of nitrogen's steps were added, which made it 14, but that came after these results had been seen, so the gain is no test. It grew the metal in just 2 of 12 more that had been set aside as poorer tests. It grew a conducting nitride in 2 of 10 that did, and only from 450 °C. Of 28 that gave an oxide, another nitride or nothing, it wrongly grew the conductor in 11 (4 with that crowding), and nothing in 14. With O₂ or O₃ as the only co-reactant, all 12 processes of Co, Cu, Ni and W really gave oxides, but it gave the metal in 7. It was off by a mean 122 K (23% of the absolute temperature; +89 K with its sign) in 11 lowest reported temperatures of growth, most of all on the nitrides, against 79 K for guessing their median. In 11 temperatures of decomposition, many only bounds and none on Cu or Ni, it was off by 264 K (51%; +264 K), or 135 K (26%; +84 K) with graphite, against 66 K. Those figures count as 650 °C the 2 that didn't grow below that, and the 7 that didn't decompose (1 with graphite)."], "members": [{"member": "Ru(0001)", "note": "The precursor's carbon has no sink in the model's main runs, so any that stays shuts the face, and limits the growth by assumption. A lack of deposition by the precursor alone, or a window's upper end, is therefore no sign that it's stable. In the other limit, if its carbon can also become graphite with no barrier, which may be too easy, the precursor alone first goes on depositing at 100 °C in rev-vdW-DF2. Only bare C atoms and chains become graphite, so any other fragments can jam the face, and delay that by over 100 K.", "optB88-vdW": 348.0}, {"member": "Ru(10-11)", "note": "Perhaps lower in RPBE. As the precursor lands, a ligand already lets go of much of its hold on the metal, so its binding includes that, and its first barriers aren't those of the whole molecule. Whether a search finds such a form is partly chance, and can make similar precursors' binding differ by over 2 eV. The precursor's carbon has no sink in the model's main runs, so any that stays shuts the face, and limits the growth by assumption. A lack of deposition by the precursor alone, or a window's upper end, is therefore no sign that it's stable. In the other limit, if its carbon can also become graphite with no barrier, which may be too easy, the precursor alone first goes on depositing at 75 °C in rev-vdW-DF2. Only bare C atoms and chains become graphite, so any other fragments can jam the face, and delay that by over 100 K.", "rev-vdW-DF2": 348.0, "optB88-vdW": 348.0}, {"member": "Ru(10-15)", "note": "Perhaps lower in rev-vdW-DF2, optB88-vdW and RPBE. In the model all sites are alike, and each fragment and top has the best place that was found, so on this face every site can act as the step's edge, and the terraces have no paths of their own. As the precursor lands, a ligand already lets go of much of its hold on the metal, so its binding includes that, and its first barriers aren't those of the whole molecule. Whether a search finds such a form is partly chance, and can make similar precursors' binding differ by over 2 eV. The precursor's carbon has no sink in the model's main runs, so any that stays shuts the face, and limits the growth by assumption. A lack of deposition by the precursor alone, or a window's upper end, is therefore no sign that it's stable. In the other limit, if its carbon can also become graphite with no barrier, which may be too easy, the precursor alone first goes on depositing at 50 °C in rev-vdW-DF2. Only bare C atoms and chains become graphite, so any other fragments can jam the face, and delay that by over 100 K.", "r²SCAN+rVV10": 348.0}]}, {"quantity": "the width of the film's window of self-limited growth up to 400 °C, in K (25 for each temperature in it)", "methods_and_checks": ["Our own mean-field simulations of thermal ALD on one face of the film, every 25 °C from 50 to 650 °C, with rate constants from plane-wave DFT: rev-vdW-DF2's structures and vibrations, and each functional's single points. Doses are 10 Pa of the precursor for 2 s and 100 Pa of each co-reactant for 10 s. optB88-vdW is close kin to rev-vdW-DF2, and RPBE has no dispersion, which can give a molecule a false barrier to landing. The model has only the film's own surface and buries free carbon only where a quantity says so, so it can miss the decomposition that ends a real window. It assumes that by-products never return, so that an uphill cycle can run, that a dose of Si or B limits itself, and that just one layer of a compound film can react in a cycle, and mixes freely. It also assumes that H and a co-reactant's own species don't crowd the precursor's, though in DFT's layers they do. Many windows rest on that, so a note gives rev-vdW-DF2's value with shared crowding where it differs. Each cycle has its own list of steps, whose choice can change a carbon-bearing precursor's growth hundreds of times, and decide whether there is any. A full layer can jam, since a step's products need their whole size in it, which can give a false lack of growth. Growth can be very sensitive to those sizes: making one residue 7% smaller cut one cycle's a hundredfold, and giving fragments that differ only in H their own sizes, in place of one, moved some onsets by over 200 K, in several functionals alike. Growth counts as the film's where it's near its composition, the precursor doesn't go on depositing with its residues, and no one foreign solid stays favoured, with over one atom a nm² of its foreign elements on the face, through all the doses (in unlimited growth, the precursor's) of the last cycle, or of most of the last ones where they swing. One usually is after some dose, so a real film may be impure. Growth doesn't count as self-limited where a longer dose of the precursor, or of a co-reactant with Al or Zn, was found to raise the deposit steeply, to several layers. All four functionals put every checked deposition from a halide, a carbonyl or RuO4 too far uphill, by about half of its enthalpy's mean size, so a lack of growth, or etching, may be false even where they agree. This model missed our pass mark against published processes (70% of each outcome right, and temperatures within 50 K, better than guessing their median and 75% in order). So did an earlier version, whose cases guided its changes. It ran at its own doses, on flat faces, and is fitted to no case, but wasn't built blind to any. Growth counted, self-limited or not, at any temperature that the paper tried, unless one foreign solid stayed favoured. The figures are rev-vdW-DF2's. Its new cases are too few for a pass. Of 6 processes that grew the metal, it grew it in 3, but all of those are just old cases with one more dose. In 6 that grew an oxide or a nitride, it grew no metal, but nothing else either. For 7 precursors, its temperatures of decomposition were a mean 219 K from the published ones (42% of the absolute temperature; +162 K with its sign), or 120 K (23%; +40 K) if their carbon can become graphite, against 85 K for guessing their median. Many of the published ones are only upper bounds, and one is disputed. On the old cases, which are no test of the changes, it grew the metal in 19 of the 24 that did (RPBE in 4, and rev-vdW-DF2 in 2 if every adsorbate crowds every other), and wrongly in 3 of the 11 that didn't. It was off by 78 K (16%; +58 K) in 18 lowest reported temperatures of growth, against 47 K for guessing, and by 267 K (50%; +255 K) in 8 of decomposition, or 126 K (24%; +37 K) with graphite, against 86 K. Temperatures outside 50 to 650 °C count as those ends, and without graphite 9 of the 15 precursors didn't decompose below 650 °C. Most of the processes that grew the metal burn the ligands of Ru, Rh or Ir, and none confirms the model's growth from a chloride, or of a silicide or an aluminide. The model also missed our pass mark on published processes for Co, Cu, Ni, Pt, W and four nitrides, with no silicide or aluminide among them. They were listed beforehand, but the model was then changed after runs on closely related cycles, and a few weren't calculated. In rev-vdW-DF2 it grew the metal in 13 of 15 that did (7 if every adsorbate crowds every other, and 4 in RPBE), though two of those were only a Cu precursor's own decomposition. The count stayed at 13 until more of nitrogen's steps were added, which made it 14, but that came after these results had been seen, so the gain is no test. It grew the metal in just 2 of 12 more that had been set aside as poorer tests. It grew a conducting nitride in 2 of 10 that did, and only from 450 °C. Of 28 that gave an oxide, another nitride or nothing, it wrongly grew the conductor in 11 (4 with that crowding), and nothing in 14. With O₂ or O₃ as the only co-reactant, all 12 processes of Co, Cu, Ni and W really gave oxides, but it gave the metal in 7. It was off by a mean 122 K (23% of the absolute temperature; +89 K with its sign) in 11 lowest reported temperatures of growth, most of all on the nitrides, against 79 K for guessing their median. In 11 temperatures of decomposition, many only bounds and none on Cu or Ni, it was off by 264 K (51%; +264 K), or 135 K (26%; +84 K) with graphite, against 66 K. Those figures count as 650 °C the 2 that didn't grow below that, and the 7 that didn't decompose (1 with graphite)."], "members": [{"member": "Ru(0001)", "note": "The precursor's carbon has no sink in the model's main runs, so any that stays shuts the face, and limits the growth by assumption. A lack of deposition by the precursor alone, or a window's upper end, is therefore no sign that it's stable. In the other limit, if its carbon can also become graphite with no barrier, which may be too easy, the precursor alone first goes on depositing at 100 °C in rev-vdW-DF2. Only bare C atoms and chains become graphite, so any other fragments can jam the face, and delay that by over 100 K.", "rev-vdW-DF2": 0.0, "r²SCAN+rVV10": 0.0, "optB88-vdW": 0.0, "RPBE": 0.0}, {"member": "Ru(10-11)", "note": "With shared crowding, 0 K. As the precursor lands, a ligand already lets go of much of its hold on the metal, so its binding includes that, and its first barriers aren't those of the whole molecule. Whether a search finds such a form is partly chance, and can make similar precursors' binding differ by over 2 eV. The precursor's carbon has no sink in the model's main runs, so any that stays shuts the face, and limits the growth by assumption. A lack of deposition by the precursor alone, or a window's upper end, is therefore no sign that it's stable. In the other limit, if its carbon can also become graphite with no barrier, which may be too easy, the precursor alone first goes on depositing at 75 °C in rev-vdW-DF2. Only bare C atoms and chains become graphite, so any other fragments can jam the face, and delay that by over 100 K.", "RPBE": 0.0}, {"member": "Ru(10-15)", "note": "In the model all sites are alike, and each fragment and top has the best place that was found, so on this face every site can act as the step's edge, and the terraces have no paths of their own. As the precursor lands, a ligand already lets go of much of its hold on the metal, so its binding includes that, and its first barriers aren't those of the whole molecule. Whether a search finds such a form is partly chance, and can make similar precursors' binding differ by over 2 eV. The precursor's carbon has no sink in the model's main runs, so any that stays shuts the face, and limits the growth by assumption. A lack of deposition by the precursor alone, or a window's upper end, is therefore no sign that it's stable. In the other limit, if its carbon can also become graphite with no barrier, which may be too easy, the precursor alone first goes on depositing at 50 °C in rev-vdW-DF2. Only bare C atoms and chains become graphite, so any other fragments can jam the face, and delay that by over 100 K. ", "rev-vdW-DF2": 0.0, "r²SCAN+rVV10": 0.0, "optB88-vdW": 0.0, "RPBE": 0.0}]}]}